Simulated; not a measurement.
{"material": "R-3m Pt₃Te₄(0001) on P6₁ In₂Se₃(10-10)", "family": "metals on semiconductors and insulators", "design": {"substrate": "In2Se3", "film": "Pt3Te4", "fit": 1}, "method": "One abrupt interface between two stoichiometric slabs in vacuum, at 0 K, with the film strained to the substrate. Indices are on the axes of each space group's standard setting. Each crystal was relaxed beforehand in r²SCAN+rVV10 in VASP. The learned potential PET-MAD ranked its faces and endings, and with D3 chose the arrangement, and but for magnetic metals and some other magnets set the film's thinning and inner displacements and each slab's far face, which DFT holds as they are. r²SCAN+rVV10 in our DFT code (PAW, 480 eV, dipole correction) relaxed up to 6 Å on each side of the interface, and the same atoms of each slab alone, for up to three pairs of endings. The values are those of the pair with the highest work of separation less the cost of its two cuts, which is the potential's less what the bare slabs gain in DFT. Band edges are those of the unstrained bulk crystals in HSE06, plus any spin–orbit shift from r²SCAN in VASP, lined up by the atoms' potentials in each slab's middle, and followed to the interface along any field there.", "check_against_measurements": {"summary": "The barriers were compared with published measurements on 249 pairs, whatever face was measured and with a pair's two barriers related by its measured gap, and were 0.45 eV off for electrons and 0.53 for holes (root mean square), with the largest misses on wide gaps. Their differences between two substrates under one metal beat predicting none, though for electrons only narrowly without the gaps of over 5 eV, but those between two metals on one substrate didn't: they were 0.44 eV off against 0.38, though 70% of those measured at 0.2 eV or more had the right sign. The works were compared with those of 62 pairs, mostly from liquid drops on ceramics or glass and then raised by 28% (the median by which the solid metals' calculated surface energies exceed their liquids' measured surface tensions), and were 0.76 J/m² too high on average, most of all on nitrides, SiC and diamond, and their differences were worse than predicting none (1.04 against 0.54 J/m²). The dipole is unchecked. Where two metals' barriers were calculated to differ by 0.65 eV or more, the measured difference was typically a third of that, so a ranking of metals is the calculation's, and may not hold in real contacts. The 25 electron barriers that were calculated at 0.6 eV or less, with 1.5 eV or more for holes, were 0.5 eV too low on average. About a fifth of the library was added after this comparison: most of its magnets, ordered alloys and semimetals, every crystal of over 24 atoms, and those with Pr, Nd or a noble gas. Eleven electron barriers with those metals, seven of them Cr's, were then 0.77 eV off, or 0.43 without Cr on BN, which was 2.2 eV too low. Three more were stopped unfinished.", "properties": {"electron barrier": {"bar": "missed, with an error in a change of substrate of 0.63 eV, against a bar of 0.40 and 1.31 for predicting no change", "least_change_taken_as_resolved": "0.65 eV"}, "hole barrier": {"bar": "missed, with an error in a change of substrate of 0.80 eV, against a bar of 0.40 and 1.71 for predicting no change", "least_change_taken_as_resolved": "0.8 eV"}}, "failed": {"a barrier's change between two metals on one substrate": "an error of 0.44 eV, against a bar of 0.40 and 0.38 for predicting no change", "work of separation": "an error in a change of 1.04 J/m², against a bar of 0.45 and 0.54 for predicting no change"}}, "known_limit": "Against measurements of liquid metals on crystals with a gap, this method's works of separation did worse than predicting no change. They are those of ideal, clean faces, and can be many times the measured ones, above all on diamond, SiC and nitrides.", "warnings": ["Only those faces of In₂Se₃ that have small cells were tried, so it may have one of lower energy.", "Nothing tests how far the two crystals would react in time, or whether this interface could be grown. Other faces, endings or oxygen contents can give very different values."], "substrate": {"formula": "In2Se3", "space_group": "P6_1", "lattice_lengths_A": [7.203, 7.203, 19.316], "face": "(10-10)", "cells_in_the_ending": 1, "outer_planes_before_relaxing": "In₂Se₄, In₂Se₂ at 0.4 Å, Se₃ at 2.0 Å, In₄Se at 2.3 Å", "on_the_relaxed_bare_face": "each element's outermost atom lies at a depth of 0.0 Å for Se and 1.0 Å for In", "hse06_gap_eV": 1.86, "r2scan_rvv10_gap_without_spin_orbit_coupling_eV": 1.48, "spin_orbit_coupling_included": true, "bare_ionisation_energy_eV": 6.34, "bare_electron_affinity_eV": 4.48}, "film": {"formula": "Pt3Te4", "space_group": "R-3m", "lattice_lengths_A": [3.997, 3.997, 36.232], "face": "(0001)", "cells_in_the_ending": 1, "outer_planes_before_relaxing": "Te, Pt at 1.2 Å, Pt at 2.7 Å", "on_the_relaxed_bare_face": "each element's outermost atom lies at a depth of 0.0 Å for Te and 1.2 Å for Pt", "note": "The lattice lengths are the unstrained crystal's, and the bare levels the strained film's.", "bare_work_function_eV": 4.78}, "fit": "10 cells of Pt₃Te₄(0001) on 1 of In₂Se₃(10-10), with [10-10] along [1-210], in 139.1 Å² and 190 atoms; the film is strained by +4.0% and −3.4% in the plane and +0.2% along its normal", "values": {"electron_barrier_eV": 0.77, "hole_barrier_eV": 1.09, "work_of_separation_J_per_m2": 0.29, "shortest_distance_across_A": 2.78, "interface_dipole_eV": -0.47}, "standard_errors": {"work_of_separation_J_per_m2": 0.02, "electron_barrier_eV": 0.05, "hole_barrier_eV": 0.05, "interface_dipole_eV": 0.12, "shortest_distance_across_A": 0.17}, "definitions": {"electron_barrier_eV": "The substrate's conduction edge less the Fermi level.", "hole_barrier_eV": "The Fermi level less the substrate's valence edge.", "work_of_separation_J_per_m2": "The energy to part the interface into two relaxed slabs, with the film still strained.", "shortest_distance_across_A": "The shortest distance between an atom of the substrate and one of the film.", "interface_dipole_eV": "How far joining raises the film's levels against the substrate's, from where a common vacuum level puts them.", "standard_errors": "Rough allowances for tied endings, a field in a slab, charge in r²SCAN's bands or a semimetal's gap on the k-mesh. They aren't statistical, and leave out the method's own error."}, "search": ["the learned potential PET-MAD, with D3's dispersion, relaxed 64 placings of 4 pairs of endings, and has a work of separation of 0.29 J/m² for this one", "In₂Se₃ ends, before relaxing and in one cell of its face, in In₂Se₄, In₂Se₂ at 0.4 Å, Se₃ at 2.0 Å, In₄Se at 2.3 Å", "Pt₃Te₄ ends, before relaxing and in one cell of its face, in Te, Pt at 1.2 Å, Pt at 2.7 Å"], "other_endings": ["in the same DFT with In₂Se₃ ending in Se₂, In₂Se at 0.5 Å, In₂Se₂ at 2.3 Å, In₂Se₄ at 2.6 Å (the cut goes through a plane of Se₃, and leaves it partly filled, with Se₂), which ranks 0.03 J/m² behind: electron barrier 1.27 eV, hole barrier 0.59 eV, dipole −0.55 eV and work of separation 0.27 J/m², with a bare ionisation energy of 5.92 eV for In₂Se₃ and Te–In nearest across (its joined cell's furthest atom, of In, moved 0.81 Å)", "in the same DFT with Pt₃Te₄ ending in Te, Pt at 1.4 Å, Te at 2.8 Å, which ranks 0.04 J/m² behind: electron barrier 0.87 eV, hole barrier 0.99 eV, dipole −0.71 eV and work of separation 0.25 J/m², with a bare work function of 4.65 eV for Pt₃Te₄ and Te–In nearest across (its joined cell's furthest atom, of Se, moved 0.77 Å)", "another pair of endings ties with the first, in this ranking or in the potential's alone, so its values could have come first"], "bonding": "shortest distance across 2.78 Å (Te–Se, the film's atom first); contacts within 1.17 times their covalent radii and 0.7 Å of both atoms' shortest: Te–Se 1.4 per nm² at 2.78–2.83 Å, Te–In 2.2 per nm² at 2.95–3.09 Å", "structure": {"cell_A": [[7.203, 0.0, 0.0], [0.0, 19.316, 0.0], [0.0, 0.0, 50.4]], "symbols": "Se Se Se In Se In In In Se Se Se Se Se In In In In Se Se Se Se Se In In In Se In Se Se Se Se Se Se In Se In In In Se Se Se Se Se In In In In Se Se Se Se Se In In In Se In Se Se Se Se Se Se In Se In In In Se Se Se Se Se In In In In Se Se Se Se Se In In In Se In Se Se Se Se Se Se In Se In In In Se Se Se Se Se In In In In Se Se Se Se Se In In In Se In Se Se Se Te Pt Te Te Pt Pt Te Te Pt Te Te Pt Pt Te Te Pt Te Te Pt Pt Te Te Pt Te Te Pt Pt Te Te Pt Te Te Pt Pt Te Te Pt Te Te Pt Pt Te Te Pt Te Te Pt Pt Te Te Pt Te Te Pt Pt Te Te Pt Te Te Pt Pt Te Te Pt Te Te Pt Pt Te", "substrate_atoms": 120, "positions_from_the_learned_potential_A": [[2.48, 18.68, 7.77], [4.63, 10.37, 7.62], [2.42, 6.29, 7.64], [2.98, 3.97, 8.29], [5.3, 15.63, 7.92], [4.66, 0.6, 8.36], [4.36, 12.81, 8.34], [2.75, 16.02, 8.46], [5.07, 2.86, 7.36], [2.02, 13.69, 7.76], [5.8, 6.84, 9.54], [1.23, 9.59, 9.72], [1.25, 2.77, 9.77], [1.19, 6.95, 9.8], [5.76, 9.68, 9.8], [1.43, 19.25, 10.17], [6.25, 16.29, 10.18], [6.12, 12.7, 10.29], [5.99, 19.05, 10.33], [1.54, 16.51, 10.74], [5.13, 3.63, 11.73], [2.16, 12.81, 11.91], [4.76, 6.54, 11.9], [2.56, 3.28, 12.02], [2.27, 10.16, 12.02], [2.17, 6.09, 12.06], [4.66, 13.39, 12.23], [4.6, 16.05, 12.17], [2.92, 0.42, 12.24], [4.71, 9.37, 12.22], [6.08, 18.99, 13.99], [0.73, 10.05, 14.1], [6.27, 6.39, 14.12], [6.08, 3.75, 14.14], [1.41, 15.77, 14.16], [1.29, 0.53, 14.23], [1.05, 12.89, 14.31], [6.03, 16.11, 14.38], [1.4, 3.17, 14.39], [5.69, 13.27, 14.56], [2.24, 6.83, 15.82], [4.87, 9.61, 16.0], [4.67, 2.9, 16.11], [4.79, 6.97, 16.18], [2.23, 9.67, 16.2], [4.98, 0.01, 16.34], [2.41, 16.63, 16.37], [2.53, 12.55, 16.44], [2.33, 19.27, 16.54], [4.96, 16.49, 16.73], [1.51, 3.61, 17.99], [5.8, 12.83, 18.16], [1.17, 6.45, 18.16], [6.15, 3.23, 18.23], [5.92, 10.19, 18.31], [5.79, 6.12, 18.38], [1.12, 13.41, 18.41], [0.93, 16.05, 18.43], [6.48, 0.39, 18.44], [1.12, 9.34, 18.55], [2.48, 18.99, 20.23], [4.33, 10.05, 20.34], [2.67, 6.39, 20.35], [2.48, 3.75, 20.38], [5.01, 15.77, 20.4], [4.89, 0.53, 20.47], [4.65, 12.89, 20.55], [2.43, 16.11, 20.62], [5.0, 3.17, 20.63], [2.09, 13.27, 20.8], [5.84, 6.83, 22.06], [1.27, 9.61, 22.24], [1.07, 2.9, 22.34], [1.19, 6.97, 22.41], [5.83, 9.67, 22.44], [1.38, 0.01, 22.58], [6.01, 16.63, 22.61], [6.14, 12.55, 22.68], [5.93, 19.27, 22.78], [1.36, 16.49, 22.96], [5.12, 3.61, 24.22], [2.2, 12.83, 24.4], [4.77, 6.45, 24.4], [2.55, 3.23, 24.47], [2.31, 10.19, 24.55], [2.19, 6.12, 24.62], [4.72, 13.41, 24.64], [4.53, 16.05, 24.67], [2.87, 0.39, 24.68], [4.73, 9.34, 24.79], [6.11, 18.98, 26.5], [0.7, 10.11, 26.56], [6.31, 6.38, 26.53], [6.11, 3.73, 26.58], [1.42, 15.77, 26.64], [1.32, 0.52, 26.75], [1.07, 12.95, 26.81], [6.03, 16.12, 26.89], [1.42, 3.16, 26.87], [5.69, 13.29, 27.06], [2.2, 6.84, 27.91], [4.92, 9.57, 28.57], [4.68, 2.91, 28.53], [4.69, 6.93, 28.45], [2.27, 9.66, 28.56], [4.99, 0.03, 28.86], [2.37, 16.62, 28.9], [2.51, 12.47, 28.99], [2.33, 19.27, 29.07], [4.94, 16.53, 29.24], [1.59, 3.87, 30.72], [5.86, 12.37, 31.06], [1.05, 6.32, 30.19], [6.29, 3.28, 30.57], [5.91, 9.71, 31.0], [5.62, 6.06, 30.65], [1.02, 13.46, 30.85], [0.87, 16.0, 30.88], [6.4, 0.65, 31.0], [1.23, 8.9, 30.86], [6.11, 4.25, 43.04], [4.84, 6.18, 41.64], [7.19, 6.18, 40.26], [5.93, 4.25, 37.47], [4.66, 6.17, 36.2], [3.37, 4.23, 34.76], [5.72, 4.17, 33.58], [6.11, 8.11, 43.04], [4.84, 10.04, 41.64], [7.19, 10.04, 40.26], [5.93, 8.08, 37.46], [4.62, 10.06, 36.34], [3.38, 8.14, 34.8], [5.69, 8.22, 33.57], [2.5, 6.18, 43.04], [1.24, 8.11, 41.64], [3.59, 8.11, 40.26], [2.36, 6.15, 37.47], [1.06, 8.06, 36.26], [7.03, 6.16, 34.72], [2.15, 6.2, 33.55], [6.11, 11.98, 43.04], [4.84, 13.91, 41.64], [7.19, 13.91, 40.26], [5.88, 11.98, 37.62], [4.65, 13.95, 36.38], [3.29, 12.01, 34.99], [5.66, 12.02, 33.95], [2.5, 10.04, 43.04], [1.24, 11.98, 41.64], [3.59, 11.98, 40.26], [2.29, 10.0, 37.55], [0.99, 11.97, 36.42], [7.0, 10.03, 34.9], [2.11, 10.13, 33.7], [6.11, 15.84, 43.04], [4.84, 17.77, 41.64], [7.19, 17.77, 40.26], [5.95, 15.87, 37.56], [4.65, 17.76, 36.29], [3.41, 15.86, 34.83], [5.71, 15.83, 33.61], [2.5, 13.91, 43.04], [1.24, 15.84, 41.64], [3.59, 15.84, 40.26], [2.32, 13.92, 37.58], [1.08, 15.86, 36.35], [6.99, 13.98, 34.94], [2.07, 13.88, 33.67], [6.11, 0.39, 43.04], [4.84, 2.32, 41.64], [7.19, 2.32, 40.26], [5.88, 0.39, 37.53], [4.62, 2.33, 36.29], [3.29, 0.37, 34.88], [5.66, 0.33, 33.79], [2.5, 17.77, 43.04], [1.24, 0.39, 41.64], [3.59, 0.39, 40.26], [2.34, 17.8, 37.56], [1.01, 0.37, 36.34], [7.02, 17.71, 34.85], [2.1, 17.76, 33.6], [2.5, 2.32, 43.04], [1.24, 4.25, 41.64], [3.59, 4.25, 40.26], [2.29, 2.35, 37.5], [1.05, 4.26, 36.24], [6.98, 2.3, 34.85], [2.08, 2.28, 33.6]], "relaxed_positions_A": [[2.48, 18.68, 7.77], [4.63, 10.37, 7.62], [2.42, 6.29, 7.64], [2.98, 3.97, 8.29], [5.3, 15.63, 7.92], [4.66, 0.6, 8.36], [4.36, 12.81, 8.34], [2.75, 16.02, 8.46], [5.07, 2.86, 7.36], [2.02, 13.69, 7.76], [5.8, 6.84, 9.54], [1.23, 9.59, 9.72], [1.25, 2.77, 9.77], [1.19, 6.95, 9.8], [5.76, 9.68, 9.8], [1.43, 19.25, 10.17], [6.25, 16.29, 10.18], [6.12, 12.7, 10.29], [5.99, 19.05, 10.33], [1.54, 16.51, 10.74], [5.13, 3.63, 11.73], [2.16, 12.81, 11.91], [4.76, 6.54, 11.9], [2.56, 3.28, 12.02], [2.27, 10.16, 12.02], [2.17, 6.09, 12.06], [4.66, 13.39, 12.23], [4.6, 16.05, 12.17], [2.92, 0.42, 12.24], [4.71, 9.37, 12.22], [6.08, 18.99, 13.99], [0.73, 10.05, 14.1], [6.27, 6.39, 14.12], [6.08, 3.75, 14.14], [1.41, 15.77, 14.16], [1.29, 0.53, 14.23], [1.05, 12.89, 14.31], [6.03, 16.11, 14.38], [1.4, 3.17, 14.39], [5.69, 13.27, 14.56], [2.24, 6.83, 15.82], [4.87, 9.61, 16.0], [4.67, 2.9, 16.11], [4.79, 6.97, 16.18], [2.23, 9.67, 16.2], [4.98, 0.01, 16.34], [2.41, 16.63, 16.37], [2.53, 12.55, 16.44], [2.33, 19.27, 16.54], [4.96, 16.49, 16.73], [1.51, 3.61, 17.99], [5.8, 12.83, 18.16], [1.17, 6.45, 18.16], [6.15, 3.23, 18.23], [5.92, 10.19, 18.31], [5.79, 6.12, 18.38], [1.12, 13.41, 18.41], [0.93, 16.05, 18.43], [6.48, 0.39, 18.44], [1.12, 9.34, 18.55], [2.48, 18.99, 20.23], [4.33, 10.05, 20.34], [2.67, 6.39, 20.35], [2.48, 3.75, 20.38], [5.01, 15.77, 20.4], [4.89, 0.53, 20.47], [4.65, 12.89, 20.55], [2.43, 16.11, 20.62], [5.0, 3.17, 20.63], [2.09, 13.27, 20.8], [5.84, 6.83, 22.06], [1.27, 9.61, 22.24], [1.07, 2.9, 22.34], [1.19, 6.97, 22.41], [5.83, 9.67, 22.44], [1.38, 0.01, 22.58], [6.01, 16.63, 22.61], [6.14, 12.55, 22.68], [5.93, 19.27, 22.78], [1.36, 16.49, 22.96], [5.12, 3.61, 24.22], [2.2, 12.83, 24.4], [4.77, 6.45, 24.4], [2.55, 3.23, 24.47], [2.31, 10.19, 24.55], [2.19, 6.12, 24.62], [4.72, 13.41, 24.64], [4.53, 16.05, 24.67], [2.87, 0.39, 24.68], [4.73, 9.34, 24.79], [6.08, 18.98, 26.54], [0.69, 10.1, 26.55], [6.31, 6.38, 26.52], [6.09, 3.72, 26.6], [1.39, 15.77, 26.62], [1.3, 0.53, 26.74], [1.06, 12.95, 26.82], [6.01, 16.11, 26.9], [1.41, 3.16, 26.87], [5.67, 13.28, 27.07], [2.19, 6.85, 27.89], [4.89, 9.6, 28.57], [4.67, 2.88, 28.57], [4.67, 6.97, 28.41], [2.23, 9.65, 28.57], [4.94, 0.0, 28.89], [2.32, 16.6, 28.89], [2.42, 12.46, 29.04], [2.29, 19.26, 29.08], [4.89, 16.49, 29.24], [1.54, 3.83, 30.62], [5.76, 12.31, 31.17], [0.99, 6.28, 30.16], [6.22, 3.27, 30.67], [5.84, 9.62, 31.03], [5.58, 6.09, 30.62], [0.96, 13.46, 30.94], [0.71, 16.0, 30.77], [6.36, 0.6, 31.05], [1.18, 8.86, 30.84], [6.22, 4.28, 42.96], [4.96, 6.21, 41.56], [7.31, 6.21, 40.18], [5.95, 4.26, 37.46], [4.67, 6.18, 36.23], [3.41, 4.25, 34.76], [5.74, 4.18, 33.58], [6.22, 8.14, 42.96], [4.96, 10.07, 41.56], [7.31, 10.07, 40.18], [5.95, 8.09, 37.48], [4.67, 10.05, 36.35], [3.41, 8.14, 34.82], [5.71, 8.22, 33.62], [2.62, 6.21, 42.96], [1.36, 8.14, 41.56], [3.71, 8.14, 40.18], [2.36, 6.18, 37.47], [1.07, 8.09, 36.26], [7.04, 6.18, 34.74], [2.18, 6.21, 33.56], [6.22, 12.0, 42.96], [4.96, 13.93, 41.56], [7.31, 13.93, 40.18], [5.95, 11.99, 37.59], [4.71, 13.97, 36.38], [3.39, 12.01, 34.96], [5.76, 12.07, 33.94], [2.62, 10.07, 42.96], [1.36, 12.0, 41.56], [3.71, 12.0, 40.18], [2.33, 10.02, 37.53], [1.05, 11.99, 36.36], [7.05, 10.05, 34.88], [2.17, 10.13, 33.7], [6.22, 15.86, 42.96], [4.96, 17.8, 41.56], [7.31, 17.8, 40.18], [6.0, 15.89, 37.53], [4.69, 17.78, 36.3], [3.48, 15.87, 34.84], [5.76, 15.85, 33.59], [2.62, 13.93, 42.96], [1.36, 15.87, 41.56], [3.71, 15.87, 40.18], [2.37, 13.93, 37.55], [1.14, 15.89, 36.35], [7.07, 14.02, 34.93], [2.14, 13.88, 33.65], [6.22, 0.41, 42.96], [4.96, 2.34, 41.56], [7.31, 2.34, 40.18], [5.94, 0.41, 37.52], [4.65, 2.34, 36.27], [3.36, 0.38, 34.82], [5.74, 0.35, 33.8], [2.62, 17.8, 42.96], [1.36, 0.41, 41.56], [3.71, 0.41, 40.18], [2.38, 17.83, 37.55], [1.06, 0.39, 36.29], [7.07, 17.72, 34.84], [2.15, 17.74, 33.59], [2.62, 2.34, 42.96], [1.36, 4.28, 41.56], [3.71, 4.28, 40.18], [2.33, 2.36, 37.47], [1.07, 4.28, 36.24], [7.05, 2.33, 34.82], [2.14, 2.31, 33.59]], "largest_force_eV_per_A": 0.026}, "run_times": ["structure search with the learned potential PET-MAD and D3 (190 atoms): 593 s on 16 vCPUs (AMD EPYC).", "r²SCAN+rVV10 potentials and edges of a bulk crystal in our DFT code (30 atoms): 32 s on 16 vCPUs (AMD EPYC).", "HSE06 band edges of a bulk crystal in our DFT code (30 atoms): 81 s on 60 vCPUs (Intel Xeon).", "r²SCAN+rVV10 relaxation of a slab in our DFT code, 7 runs (70 to 190 atoms): 125 to 1,705 s each on 16 vCPUs (Intel Xeon).", "r²SCAN+rVV10 single point of a slab in our DFT code, 3 runs (190 atoms): 512 to 542 s each on 60 vCPUs (AMD EPYC, Intel Xeon).", "r²SCAN+rVV10 single point of a slab in our DFT code, 4 runs (70 to 120 atoms): 146 to 399 s each on 16 vCPUs (Intel Xeon)."]}